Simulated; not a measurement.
{"material": "P4₂/mnm IrO₂(101) on C2/m Al₂O₃(100)", "family": "metals on semiconductors and insulators", "design": {"substrate": "Al2O3 C2/m", "film": "IrO2", "fit": 1}, "method": "One abrupt interface between two stoichiometric slabs in vacuum, at 0 K, with the film strained to the substrate. Indices are on the axes of each space group's standard setting. Each crystal was relaxed beforehand in r²SCAN+rVV10 in VASP. The learned potential PET-MAD ranked its faces and endings, and with D3 chose the arrangement, and but for magnetic metals and some other magnets set the film's thinning and inner displacements and each slab's far face, which DFT holds as they are. r²SCAN+rVV10 in our DFT code (PAW, 480 eV, dipole correction) relaxed up to 6 Å on each side of the interface, and the same atoms of each slab alone, for up to three pairs of endings. The values are those of the pair with the highest work of separation less the cost of its two cuts, which is the potential's less what the bare slabs gain in DFT. Band edges are those of the unstrained bulk crystals in HSE06, plus any spin–orbit shift from r²SCAN in VASP, lined up by the atoms' potentials in each slab's middle, and followed to the interface along any field there.", "check_against_measurements": {"summary": "The barriers were compared with published measurements on 249 pairs, whatever face was measured and with a pair's two barriers related by its measured gap, and were 0.45 eV off for electrons and 0.53 for holes (root mean square), with the largest misses on wide gaps. Their differences between two substrates under one metal beat predicting none, though for electrons only narrowly without the gaps of over 5 eV, but those between two metals on one substrate didn't: they were 0.44 eV off against 0.38, though 70% of those measured at 0.2 eV or more had the right sign. The works were compared with those of 62 pairs, mostly from liquid drops on ceramics or glass and then raised by 28% (the median by which the solid metals' calculated surface energies exceed their liquids' measured surface tensions), and were 0.76 J/m² too high on average, most of all on nitrides, SiC and diamond, and their differences were worse than predicting none (1.04 against 0.54 J/m²). The dipole is unchecked. Where two metals' barriers were calculated to differ by 0.65 eV or more, the measured difference was typically a third of that, so a ranking of metals is the calculation's, and may not hold in real contacts. The 25 electron barriers that were calculated at 0.6 eV or less, with 1.5 eV or more for holes, were 0.5 eV too low on average. About a fifth of the library was added after this comparison: most of its magnets, ordered alloys and semimetals, every crystal of over 24 atoms, and those with Pr, Nd or a noble gas. Eleven electron barriers with those metals, seven of them Cr's, were then 0.77 eV off, or 0.43 without Cr on BN, which was 2.2 eV too low. Three more were stopped unfinished.", "properties": {"electron barrier": {"bar": "missed, with an error in a change of substrate of 0.63 eV, against a bar of 0.40 and 1.31 for predicting no change", "least_change_taken_as_resolved": "0.65 eV"}, "hole barrier": {"bar": "missed, with an error in a change of substrate of 0.80 eV, against a bar of 0.40 and 1.71 for predicting no change", "least_change_taken_as_resolved": "0.8 eV"}}, "failed": {"a barrier's change between two metals on one substrate": "an error of 0.44 eV, against a bar of 0.40 and 0.38 for predicting no change", "work of separation": "an error in a change of 1.04 J/m², against a bar of 0.45 and 0.54 for predicting no change"}}, "known_limit": "Against measurements of liquid metals on crystals with a gap, this method's works of separation did worse than predicting no change. They are those of ideal, clean faces, and can be many times the measured ones, above all on diamond, SiC and nitrides. Our DFT code often warns that a k-mesh, which is shifted off Γ, lacks the crystal's symmetry. For 107 bulk crystals with that warning, the HSE06 gaps were within 0.1 eV of VASP's. Its effect on the slabs is untested.", "warnings": ["Nothing tests how far the two crystals would react in time, or whether this interface could be grown. Other faces, endings or oxygen contents can give very different values."], "substrate": {"formula": "Al2O3", "space_group": "C2/m", "lattice_lengths_A": [11.754, 2.903, 5.61], "face": "(100)", "cells_in_the_ending": 1, "outer_planes_before_relaxing": "AlO₂, Al at 0.9 Å, O₂ at 2.0 Å", "on_the_relaxed_bare_face": "each element's outermost atom lies at a depth of 0.0 Å for O and 0.3 Å for Al", "hse06_gap_eV": 6.64, "r2scan_rvv10_gap_without_spin_orbit_coupling_eV": 5.57, "spin_orbit_coupling_included": false, "bare_ionisation_energy_eV": 7.94, "bare_electron_affinity_eV": 1.3}, "film": {"formula": "IrO2", "space_group": "P4_2/mnm", "lattice_lengths_A": [4.47, 4.47, 3.159], "face": "(101)", "cells_in_the_ending": 1, "outer_planes_before_relaxing": "O₂, Ir₂ at 0.8 Å, O₂ at 1.6 Å, O₂ at 2.6 Å", "on_the_relaxed_bare_face": "each element's outermost atom lies at a depth of 0.0 Å for O and 0.8 Å for Ir", "note": "The lattice lengths are the unstrained crystal's, and the bare levels the strained film's.", "bare_work_function_eV": 5.44}, "fit": "2 cells of IrO₂(101) on 3 of Al₂O₃(100), with [10-1] along [001], in 48.9 Å² and 180 atoms; the film is strained by +2.5% and −2.6% in the plane and +0.1% along its normal", "values": {"electron_barrier_eV": 3.46, "hole_barrier_eV": 3.18, "work_of_separation_J_per_m2": 1.34, "shortest_distance_across_A": 1.81, "interface_dipole_eV": 0.68}, "standard_errors": {}, "definitions": {"electron_barrier_eV": "The substrate's conduction edge less the Fermi level.", "hole_barrier_eV": "The Fermi level less the substrate's valence edge.", "work_of_separation_J_per_m2": "The energy to part the interface into two relaxed slabs, with the film still strained.", "shortest_distance_across_A": "The shortest distance between an atom of the substrate and one of the film.", "interface_dipole_eV": "How far joining raises the film's levels against the substrate's, from where a common vacuum level puts them."}, "search": ["the learned potential PET-MAD, with D3's dispersion, relaxed 32 placings, and has a work of separation of 1.38 J/m² for this one", "Al₂O₃ ends, before relaxing and in one cell of its face, in AlO₂, Al at 0.9 Å, O₂ at 2.0 Å", "IrO₂ ends, before relaxing and in one cell of its face, in O₂, Ir₂ at 0.8 Å, O₂ at 1.6 Å, O₂ at 2.6 Å"], "other_endings": [], "bonding": "shortest distance across 1.81 Å (O–Al, the film's atom first); contacts within 1.17 times their covalent radii and 0.7 Å of both atoms' shortest: O–Al 4.1 per nm² at 1.81 Å, Ir–O 8.2 per nm² at 2.20–2.42 Å", "structure": {"cell_A": [[0.0, 5.61, 0.0], [-8.709, 0.0, 0.0], [0.0, 0.0, 48.0]], "symbols": "O O Al Al O O Al Al O O O O Al Al O O Al Al O O O O Al Al O O Al Al O O O O Al Al O O Al Al O O O O Al Al O O Al Al O O O O Al Al O O Al Al O O O O Al Al O O Al Al O O O O Al Al O O Al Al O O O O Al Al O O Al Al O O O O Al Al O O Al Al O O O O Al Al O O Al Al O O O O Al Al O O Al Al O O O O Ir Ir O O O O Ir Ir O O O O Ir Ir O O O O Ir Ir O O O O Ir Ir O O O O Ir Ir O O O O Ir Ir O O O O Ir Ir O O O O Ir Ir O O O O Ir Ir O O", "substrate_atoms": 120, "positions_from_the_learned_potential_A": [[-4.35, 1.14, 6.77], [-4.35, 4.31, 6.79], [-5.81, 5.53, 7.03], [-4.35, 2.72, 7.61], [-5.81, 2.7, 8.62], [-5.8, 5.56, 8.85], [-4.35, 5.52, 9.81], [-5.8, 2.8, 10.5], [-4.35, 3.97, 10.6], [-4.35, 1.45, 10.7], [-5.81, 2.64, 12.45], [-2.9, 0.11, 12.58], [-4.35, 1.28, 12.62], [-5.81, 4.16, 13.39], [-4.35, 4.11, 14.37], [-4.35, 1.41, 14.48], [-5.81, 1.36, 15.46], [-4.35, 4.23, 16.23], [-5.81, 5.41, 16.27], [-2.9, 2.88, 16.4], [-4.35, 4.06, 18.15], [-4.35, 1.53, 18.28], [-5.81, 2.71, 18.32], [-4.35, 5.59, 19.09], [-5.81, 5.54, 20.07], [-5.81, 2.83, 20.18], [-4.35, 2.78, 21.16], [-5.81, 0.05, 21.93], [-4.35, 1.23, 21.97], [-4.35, 4.31, 22.1], [-5.85, 5.48, 23.85], [-2.86, 2.98, 23.96], [-4.34, 4.13, 24.02], [-5.86, 1.42, 24.71], [-4.37, 1.39, 25.57], [-4.32, 4.24, 25.85], [-2.92, 4.15, 26.97], [-4.38, 1.42, 27.35], [-2.93, 2.49, 27.46], [-3.24, 0.08, 27.84], [-1.45, 1.14, 6.77], [-1.45, 4.31, 6.79], [-2.9, 5.53, 7.03], [-1.45, 2.72, 7.61], [-2.9, 2.7, 8.62], [-2.9, 5.56, 8.85], [-1.45, 5.52, 9.81], [-2.9, 2.8, 10.5], [-1.45, 3.97, 10.6], [-1.45, 1.45, 10.7], [-2.9, 2.64, 12.45], [-0.0, 0.11, 12.58], [-1.45, 1.28, 12.62], [-2.9, 4.16, 13.39], [-1.45, 4.11, 14.37], [-1.45, 1.41, 14.48], [-2.9, 1.36, 15.46], [-1.45, 4.23, 16.23], [-2.9, 5.41, 16.27], [-0.0, 2.88, 16.4], [-1.45, 4.06, 18.15], [-1.45, 1.53, 18.28], [-2.9, 2.71, 18.32], [-1.45, 5.59, 19.09], [-2.9, 5.54, 20.07], [-2.9, 2.83, 20.18], [-1.45, 2.78, 21.16], [-2.9, 0.05, 21.93], [-1.45, 1.23, 21.97], [-1.45, 4.31, 22.1], [-2.87, 5.49, 23.84], [-0.02, 2.98, 23.98], [-1.45, 4.16, 24.06], [-2.86, 1.42, 24.73], [-1.42, 1.3, 25.77], [-1.43, 4.28, 26.0], [-8.69, 4.2, 27.01], [-1.49, 1.39, 27.6], [-0.09, 2.65, 27.9], [-8.63, 0.14, 27.92], [-7.26, 1.14, 6.77], [-7.26, 4.31, 6.79], [-8.71, 5.53, 7.03], [-7.26, 2.72, 7.61], [-8.71, 2.7, 8.62], [-8.71, 5.56, 8.85], [-7.26, 5.52, 9.81], [-8.71, 2.8, 10.5], [-7.26, 3.97, 10.6], [-7.26, 1.45, 10.7], [-8.71, 2.64, 12.45], [-5.81, 0.11, 12.58], [-7.26, 1.28, 12.62], [0.0, 4.16, 13.39], [-7.26, 4.11, 14.37], [-7.26, 1.41, 14.48], [0.0, 1.36, 15.46], [-7.26, 4.23, 16.23], [0.0, 5.41, 16.27], [-5.81, 2.88, 16.4], [-7.26, 4.06, 18.15], [-7.26, 1.53, 18.28], [0.0, 2.71, 18.32], [-7.26, 5.59, 19.09], [0.0, 5.54, 20.07], [0.0, 2.83, 20.18], [-7.26, 2.78, 21.16], [0.0, 0.05, 21.93], [-7.26, 1.23, 21.97], [-7.26, 4.31, 22.1], [-8.7, 5.49, 23.86], [-5.83, 2.98, 23.94], [-7.27, 4.14, 24.04], [-0.01, 1.42, 24.76], [-7.29, 1.46, 25.76], [-7.28, 4.19, 25.95], [-5.77, 4.29, 26.86], [-7.23, 1.4, 27.6], [-5.5, 2.81, 27.82], [-5.78, 0.29, 27.48], [-0.26, 0.54, 41.23], [-8.56, 3.34, 41.23], [-7.79, 1.81, 40.41], [-1.02, 4.62, 40.41], [-2.03, 3.0, 39.62], [-2.43, 0.19, 39.62], [-0.28, 4.35, 38.62], [-8.53, 1.55, 38.62], [-7.65, 5.55, 37.84], [-1.16, 2.75, 37.84], [-2.01, 1.14, 37.01], [-2.45, 3.95, 37.01], [-0.25, 2.52, 36.06], [-8.56, 5.32, 36.06], [-7.67, 3.72, 35.24], [-1.14, 0.92, 35.24], [-2.02, 4.92, 34.44], [-2.46, 2.11, 34.4], [-0.27, 0.69, 33.48], [-8.54, 3.5, 33.47], [-7.66, 1.89, 32.68], [-1.16, 4.69, 32.68], [-2.01, 3.09, 31.83], [-2.53, 0.23, 31.85], [-0.24, 4.44, 30.96], [-8.62, 1.63, 31.01], [-7.75, 0.07, 30.13], [-1.08, 2.9, 30.11], [-1.79, 1.26, 29.38], [-2.18, 4.15, 29.23], [-4.61, 0.54, 41.23], [-4.21, 3.34, 41.23], [-3.44, 1.81, 40.41], [-5.38, 4.62, 40.41], [-6.39, 3.0, 39.62], [-6.78, 0.19, 39.62], [-4.63, 4.35, 38.62], [-4.18, 1.55, 38.62], [-3.3, 5.55, 37.84], [-5.51, 2.75, 37.84], [-6.37, 1.14, 37.01], [-6.8, 3.95, 37.01], [-4.61, 2.52, 36.06], [-4.2, 5.32, 36.06], [-3.32, 3.72, 35.24], [-5.49, 0.92, 35.24], [-6.35, 4.92, 34.4], [-6.78, 2.12, 34.44], [-4.66, 0.72, 33.43], [-4.16, 3.53, 33.43], [-3.35, 1.89, 32.59], [-5.47, 4.7, 32.6], [-6.3, 3.07, 31.85], [-6.83, 0.26, 31.85], [-4.61, 4.48, 30.74], [-4.2, 1.68, 30.72], [-3.16, 0.05, 29.99], [-5.65, 2.95, 29.99], [-6.76, 1.48, 29.35], [-6.92, 4.19, 29.29]], "relaxed_positions_A": [[-4.35, 1.14, 6.77], [-4.35, 4.31, 6.79], [-5.81, 5.53, 7.03], [-4.35, 2.72, 7.61], [-5.81, 2.7, 8.62], [-5.8, 5.56, 8.85], [-4.35, 5.52, 9.81], [-5.8, 2.8, 10.5], [-4.35, 3.97, 10.6], [-4.35, 1.45, 10.7], [-5.81, 2.64, 12.45], [-2.9, 0.11, 12.58], [-4.35, 1.28, 12.62], [-5.81, 4.16, 13.39], [-4.35, 4.11, 14.37], [-4.35, 1.41, 14.48], [-5.81, 1.36, 15.46], [-4.35, 4.23, 16.23], [-5.81, 5.41, 16.27], [-2.9, 2.88, 16.4], [-4.35, 4.06, 18.15], [-4.35, 1.53, 18.28], [-5.81, 2.71, 18.32], [-4.35, 5.59, 19.09], [-5.81, 5.54, 20.07], [-5.81, 2.83, 20.18], [-4.35, 2.78, 21.16], [-5.81, 0.05, 21.93], [-4.35, 1.23, 21.97], [-4.35, 4.31, 22.1], [-5.84, 5.48, 23.86], [-2.86, 2.98, 23.97], [-4.34, 4.13, 24.03], [-5.85, 1.42, 24.72], [-4.37, 1.39, 25.59], [-4.33, 4.24, 25.85], [-2.91, 4.15, 26.95], [-4.37, 1.42, 27.37], [-2.94, 2.51, 27.48], [-3.18, 0.1, 27.79], [-1.45, 1.14, 6.77], [-1.45, 4.31, 6.79], [-2.9, 5.53, 7.03], [-1.45, 2.72, 7.61], [-2.9, 2.7, 8.62], [-2.9, 5.56, 8.85], [-1.45, 5.52, 9.81], [-2.9, 2.8, 10.5], [-1.45, 3.97, 10.6], [-1.45, 1.45, 10.7], [-2.9, 2.64, 12.45], [0.0, 0.11, 12.58], [-1.45, 1.28, 12.62], [-2.9, 4.16, 13.39], [-1.45, 4.11, 14.37], [-1.45, 1.41, 14.48], [-2.9, 1.36, 15.46], [-1.45, 4.23, 16.23], [-2.9, 5.41, 16.27], [0.0, 2.88, 16.4], [-1.45, 4.06, 18.15], [-1.45, 1.53, 18.28], [-2.9, 2.71, 18.32], [-1.45, 5.59, 19.09], [-2.9, 5.54, 20.07], [-2.9, 2.83, 20.18], [-1.45, 2.78, 21.16], [-2.9, 0.05, 21.93], [-1.45, 1.23, 21.97], [-1.45, 4.31, 22.1], [-2.87, 5.49, 23.85], [-0.02, 2.97, 23.99], [-1.44, 4.16, 24.06], [-2.86, 1.42, 24.74], [-1.43, 1.31, 25.78], [-1.42, 4.27, 25.99], [-8.69, 4.21, 27.03], [-1.51, 1.38, 27.62], [-0.09, 2.66, 27.93], [-8.63, 0.15, 27.94], [-7.26, 1.14, 6.77], [-7.26, 4.31, 6.79], [-8.71, 5.53, 7.03], [-7.26, 2.72, 7.61], [-8.71, 2.7, 8.62], [-8.71, 5.56, 8.85], [-7.26, 5.52, 9.81], [-8.71, 2.8, 10.5], [-7.26, 3.97, 10.6], [-7.26, 1.45, 10.7], [-8.71, 2.64, 12.45], [-5.81, 0.11, 12.58], [-7.26, 1.28, 12.62], [0.0, 4.16, 13.39], [-7.26, 4.11, 14.37], [-7.26, 1.41, 14.48], [0.0, 1.36, 15.46], [-7.26, 4.23, 16.23], [0.0, 5.41, 16.27], [-5.81, 2.88, 16.4], [-7.26, 4.06, 18.15], [-7.26, 1.53, 18.28], [0.0, 2.71, 18.32], [-7.26, 5.59, 19.09], [0.0, 5.54, 20.07], [0.0, 2.83, 20.18], [-7.26, 2.78, 21.16], [0.0, 0.05, 21.93], [-7.26, 1.23, 21.97], [-7.26, 4.31, 22.1], [-8.7, 5.49, 23.87], [-5.83, 2.98, 23.95], [-7.27, 4.14, 24.04], [-0.01, 1.42, 24.78], [-7.28, 1.46, 25.78], [-7.28, 4.2, 25.95], [-5.77, 4.29, 26.86], [-7.21, 1.42, 27.62], [-5.55, 2.78, 27.79], [-5.77, 0.29, 27.49], [-0.26, 0.52, 41.23], [-8.56, 3.33, 41.23], [-7.8, 1.8, 40.41], [-1.03, 4.6, 40.41], [-2.04, 2.98, 39.61], [-2.43, 0.18, 39.61], [-0.28, 4.34, 38.62], [-8.54, 1.53, 38.62], [-7.66, 5.54, 37.84], [-1.16, 2.73, 37.84], [-2.02, 1.13, 37.01], [-2.45, 3.93, 37.01], [-0.26, 2.5, 36.06], [-8.56, 5.31, 36.05], [-7.68, 3.71, 35.23], [-1.14, 0.9, 35.23], [-2.02, 4.92, 34.44], [-2.47, 2.1, 34.4], [-0.28, 0.69, 33.48], [-8.54, 3.49, 33.48], [-7.67, 1.88, 32.68], [-1.16, 4.69, 32.68], [-2.01, 3.09, 31.84], [-2.56, 0.22, 31.87], [-0.25, 4.44, 30.96], [-8.61, 1.63, 31.0], [-7.75, 0.07, 30.13], [-1.09, 2.9, 30.13], [-1.81, 1.28, 29.4], [-2.2, 4.16, 29.26], [-4.62, 0.52, 41.23], [-4.21, 3.33, 41.23], [-3.44, 1.8, 40.41], [-5.38, 4.6, 40.41], [-6.39, 2.98, 39.61], [-6.79, 0.18, 39.61], [-4.64, 4.34, 38.62], [-4.18, 1.53, 38.62], [-3.3, 5.54, 37.84], [-5.52, 2.73, 37.84], [-6.37, 1.13, 37.01], [-6.81, 3.93, 37.01], [-4.61, 2.5, 36.06], [-4.21, 5.31, 36.05], [-3.32, 3.71, 35.23], [-5.5, 0.9, 35.23], [-6.35, 4.9, 34.4], [-6.79, 2.11, 34.44], [-4.66, 0.71, 33.44], [-4.16, 3.51, 33.43], [-3.36, 1.88, 32.6], [-5.46, 4.7, 32.61], [-6.3, 3.07, 31.86], [-6.83, 0.26, 31.85], [-4.62, 4.49, 30.75], [-4.21, 1.68, 30.75], [-3.17, 0.05, 30.0], [-5.66, 2.95, 30.0], [-6.73, 1.47, 29.36], [-6.91, 4.2, 29.29]], "largest_force_eV_per_A": 0.046}, "run_times": ["structure search with the learned potential PET-MAD and D3 (180 atoms): 512 s on 16 vCPUs (AMD EPYC).", "r²SCAN+rVV10 potentials and edges of a bulk crystal in our DFT code (10 atoms): 5 s on 16 vCPUs (Intel Xeon).", "HSE06 band edges of a bulk crystal in our DFT code (10 atoms): 27 s on 16 vCPUs (Intel Xeon).", "r²SCAN+rVV10 relaxation of a slab in our DFT code, 3 runs (60 to 180 atoms): 62 to 329 s each on 16 vCPUs (AMD EPYC).", "r²SCAN+rVV10 single point of a slab in our DFT code, 3 runs (60 to 180 atoms): 43 to 210 s each on 16 vCPUs (AMD EPYC)."]}